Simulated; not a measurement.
{"formula": "GeSb4S7", "space_group": "P2_1/m", "property": "orbital make-up of the electronic states", "method": {"name": "r²SCAN+rVV10, with Löwdin's projections of the states", "program": "our DFT code", "known_error": "In our tests on 61 crystals, our DFT code and VASP agreed within 0.05 eV on a centre and 1 point on a share nine times in ten, but another choice of orbitals often changes a share by 10 to 60% of itself, and typically moves a centre by 0.1 eV, or by 0.3 for an early metal's d and 0.7 for a metal's p."}, "notes": ["Our DFT code projects the states on free atoms' orbitals, made orthogonal by Löwdin's method, and our own script averages over energy, so counts and shares are approximate.", "A shell's centre is the mean energy of the middle 80% of its filled states, over all its element's atoms, and its marks are the means around their 10% and 90% points. Its count includes its share of the bonds, so a formally empty shell has one too.", "Energies are from the valence-band top, and states are counted down to −17 eV. A shell may have gaps between its marks, so its centre is a mean and needn't be a level. Weight in a distant band can pull a mark far out, and the centre too.", "The shares of the highest filled and the lowest empty state are means over any states that are degenerate with them. Those within 0.3 eV can differ, since a flatter band nearby can outweigh that state.", "The rest of the states lies in shells that aren't named, such as most elements' outer s, or in no orbital, as between the atoms.", "These states are calculated without spin–orbit coupling, which would split Sb 5p.", "The remaining notes are on the crystal's structure and ground state.", "The gap in r²SCAN+rVV10 is typically 20 to 30% too narrow, by our tests."], "caution": "The crystal's structure or ground state is in some doubt; see the notes after the results.", "structure": {"cell": {"a": 11.343, "b": 3.814, "c": 13.97, "beta": 104.97}, "sites": [["Ge", "2e", 0.1377, 0.25, 0.2924], ["Sb", "2e", 0.4245, 0.25, 0.8759], ["Sb", "2e", 0.555, 0.25, 0.613], ["Sb", "2e", 0.8378, 0.25, 0.0272], ["Sb", "2e", 0.8479, 0.25, 0.4515], ["S", "2e", 0.0099, 0.25, 0.6088], ["S", "2e", 0.026, 0.25, 0.8923], ["S", "2e", 0.261, 0.25, 0.4617], ["S", "2e", 0.3926, 0.25, 0.0434], ["S", "2e", 0.5409, 0.25, 0.3172], ["S", "2e", 0.7386, 0.25, 0.7524], ["S", "2e", 0.7467, 0.25, 0.1744]], "relaxed_in": "r²SCAN+rVV10", "starting_structure": "a guess, made by putting other elements into another crystal's structure, and relaxing or resizing it with learned potentials"}, "values": {"filled_shells": {"Ge 4s": {"electrons_per_atom": 1.9, "centre_eV": -6.27, "lower_mark_eV": -11.1, "upper_mark_eV": -0.6}, "Ge 4p": {"electrons_per_atom": 1.9, "centre_eV": null, "lower_mark_eV": null, "upper_mark_eV": -1.0}, "Sb 5s": {"electrons_per_atom": 1.9, "centre_eV": -8.28, "lower_mark_eV": -13.7, "upper_mark_eV": -1.3}, "Sb 5p": {"electrons_per_atom": 2.4, "centre_eV": null, "lower_mark_eV": null, "upper_mark_eV": -1.6}, "S 3p": {"electrons_per_atom": 4.6, "centre_eV": -2.8, "lower_mark_eV": -6.4, "upper_mark_eV": -0.8}}, "shares_within_0.3_eV_of_the_valence_band_top_percent": {"S 3p": 70, "Sb 5s": 11, "Ge 4s": 7, "Sb 5p": 7, "Ge 4p": 2, "the rest": 3}, "shares_within_0.3_eV_of_the_conduction_band_bottom_percent": {"Sb 5p": 56, "S 3p": 18, "Sb 5s": 5, "Ge 4p": 3, "the rest": 17}, "shares_of_the_highest_filled_state_percent": {"S 3p": 70, "Ge 4s": 19, "Sb 5p": 4, "Sb 5s": 3, "Ge 4p": 3, "the rest": 2}, "shares_of_the_lowest_empty_state_percent": {"Sb 5p": 60, "S 3p": 14, "Sb 5s": 6, "Ge 4p": 2, "the rest": 19}}, "ground_state": {"method": "r²SCAN+rVV10", "program": "our DFT code", "energy_above_hull_meV_per_atom": 25, "magnetic_order": "none"}, "notes_on_the_results": {"notes": ["Part of Ge 4p lies far down, among the s bands, which pull its lower mark down to −13.1 eV, and can pull its centre too, which comes out at −4.22 eV, so neither is given as a value.", "Part of Sb 5p lies far down, among the s bands, which pull its lower mark down to −12.5 eV, and can pull its centre too, which comes out at −4.56 eV, so neither is given as a value.", "The remaining notes are on the crystal's structure and ground state.", "Learned potentials relaxed some other structures of this formula and put them higher, and DFT didn't calculate them, so one may still be lower."]}, "run_times": {"this_property": ["Our DFT code, r²SCAN+rVV10 single point with density of states (24 atoms, 63 k-points, 375-point k-mesh for the density of states): 70 s on 16 vCPUs (AMD EPYC)."]}}